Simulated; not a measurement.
{"series": "Wet etching by OH⁻ with N(CH₃)₄⁺, with 3 further water molecules: Si(OH)–NHSiH₃, with OH or NHSiH₃ on the centre", "what_changes": "the number of NHSiH₃ groups on the centre", "about": "These values are gathered from the members' own records, and the series may have further members that aren't given here. A pair of members is compared in the methods that have both. The methods disagree on it if two put it in opposite orders, each by more than any stated margin, and it's otherwise too close to tell if one is within that margin. Signs are counted likewise. A percentage is null where the mean size is within the margin. Agreement between methods doesn't show that they're right.", "quantities": [{"quantity": "the free-energy barrier at 25 °C, in kJ/mol, as the largest rise from the separate reactants, their complex or an intermediate", "methods_and_checks": ["Each cluster is a free molecule, whose name gives the bond that breaks after a dash, or as atoms 1 and 2 of its SMILES, and one step's rate isn't a film's etch rate. The functionals' values are def2-TZVPD single points by PySCF 2.15.1, in SMD water unless another continuum is named, on B3LYP-D4's structures, which a learned potential proposed, and with B3LYP-D4's vibrations. Any CCSD(T) is Psi4 1.11's DLPNO, with MP2's correction to the basis limit and ωB97M-V's solvation. The separate reactants are the cluster alone, and the etchant with its waters, each at 1 mol/L but for water, which is pure. Every method's barrier is along the path whose top is the lowest found by ωB97M-V, though it may start from a minimum beside that path, and every method's highest free energy is on that same path, which needn't be the lowest by the other methods. These calculations missed their check against measurements. ωB97M-V's barriers are 13 kJ/mol (17%) off on average for molecules in water, and order 49 of 53 clearly different pairs rightly, but its differences are about as far off as the measured ones are large. Against films' etch rates it's 27 kJ/mol (30%) off for Si, Ge and their compounds, and 44 (54%) too low for metals' oxides. It orders only 24 of 35 clear pairs of films rightly, and wrongly makes nitride faster than silica in dilute HF, and Ge slower than Si in H₂O₂.", "Water's own path also runs in such a bath, so a barrier above water's doesn't mean that this etchant slows the step.", "The etchant's parts start together, and the cost of bringing them together from a dilute bath is left out."], "members": [{"member": "Si(OH)₃–NHSiH₃", "note": "Associative. Its zero leaves out the coming together of C₄H₁₂N⁺ and OH⁻ from a dilute bath, whose free energy is +6 kJ/mol by ωB97M-V at 1 mol/L, from three waters round each.", "ωB97M-V": 59.2, "PBE0-D3(BJ)": 62.2, "r²SCAN-D4": 55.5, "LC-ωPBE-D3(BJ)": 58.3, "ωB97M-V in C-PCM": 66.4}, {"member": "Si(NHSiH₃)(OH)₂–NHSiH₃", "note": "Associative. Its zero leaves out the coming together of C₄H₁₂N⁺ and OH⁻ from a dilute bath, whose free energy is +6 kJ/mol by ωB97M-V at 1 mol/L, from three waters round each.", "ωB97M-V": 58.5, "PBE0-D3(BJ)": 60.6, "r²SCAN-D4": 56.4, "LC-ωPBE-D3(BJ)": 58.2, "ωB97M-V in C-PCM": 58.9}, {"member": "Si(NHSiH₃)₂(OH)–NHSiH₃", "note": "Associative. Its zero leaves out the coming together of C₄H₁₂N⁺ and OH⁻ from a dilute bath, whose free energy is +6 kJ/mol by ωB97M-V at 1 mol/L, from three waters round each.", "ωB97M-V": 60.7, "PBE0-D3(BJ)": 63.2, "r²SCAN-D4": 57.7, "LC-ωPBE-D3(BJ)": 60.6, "ωB97M-V in C-PCM": 63.3}], "agreement": {"margin": 4.0, "all methods": {"on_each_member's_sign": {"agree": 3, "disagree": 0}, "on_each_pair's_order": {"agree": 0, "disagree": 0, "too_close_to_tell": 3}}, "PBE0-D3(BJ) against ωB97M-V": {"on_each_member's_sign": {"agree": 3, "disagree": 0}, "on_each_pair's_order": {"agree": 0, "disagree": 0, "too_close_to_tell": 3}, "mean_difference": 2.53, "mean_absolute_difference_as_percent_of_the_mean_size": 4.3, "mean_absolute_difference_in_changes_between_members_as_percent_of_their_mean_size": null}, "r²SCAN-D4 against ωB97M-V": {"on_each_member's_sign": {"agree": 3, "disagree": 0}, "on_each_pair's_order": {"agree": 0, "disagree": 0, "too_close_to_tell": 3}, "mean_difference": -2.93, "mean_absolute_difference_as_percent_of_the_mean_size": 4.9, "mean_absolute_difference_in_changes_between_members_as_percent_of_their_mean_size": null}, "LC-ωPBE-D3(BJ) against ωB97M-V": {"on_each_member's_sign": {"agree": 3, "disagree": 0}, "on_each_pair's_order": {"agree": 0, "disagree": 0, "too_close_to_tell": 3}, "mean_difference": -0.433, "mean_absolute_difference_as_percent_of_the_mean_size": 0.7, "mean_absolute_difference_in_changes_between_members_as_percent_of_their_mean_size": null}, "ωB97M-V in C-PCM against ωB97M-V": {"on_each_member's_sign": {"agree": 3, "disagree": 0}, "on_each_pair's_order": {"agree": 0, "disagree": 0, "too_close_to_tell": 3}, "mean_difference": 3.4, "mean_absolute_difference_as_percent_of_the_mean_size": 5.7, "mean_absolute_difference_in_changes_between_members_as_percent_of_their_mean_size": null}}}, {"quantity": "the path's highest free energy above the separate reactants at 25 °C, in kJ/mol", "methods_and_checks": ["Each cluster is a free molecule, whose name gives the bond that breaks after a dash, or as atoms 1 and 2 of its SMILES, and one step's rate isn't a film's etch rate. The functionals' values are def2-TZVPD single points by PySCF 2.15.1, in SMD water unless another continuum is named, on B3LYP-D4's structures, which a learned potential proposed, and with B3LYP-D4's vibrations. Any CCSD(T) is Psi4 1.11's DLPNO, with MP2's correction to the basis limit and ωB97M-V's solvation. The separate reactants are the cluster alone, and the etchant with its waters, each at 1 mol/L but for water, which is pure. Every method's barrier is along the path whose top is the lowest found by ωB97M-V, though it may start from a minimum beside that path, and every method's highest free energy is on that same path, which needn't be the lowest by the other methods. These calculations missed their check against measurements. ωB97M-V's barriers are 13 kJ/mol (17%) off on average for molecules in water, and order 49 of 53 clearly different pairs rightly, but its differences are about as far off as the measured ones are large. Against films' etch rates it's 27 kJ/mol (30%) off for Si, Ge and their compounds, and 44 (54%) too low for metals' oxides. It orders only 24 of 35 clear pairs of films rightly, and wrongly makes nitride faster than silica in dilute HF, and Ge slower than Si in H₂O₂.", "Water's own path also runs in such a bath, so a barrier above water's doesn't mean that this etchant slows the step.", "The etchant's parts start together, and the cost of bringing them together from a dilute bath is left out."], "members": [{"member": "Si(OH)₃–NHSiH₃", "ωB97M-V": 39.1, "PBE0-D3(BJ)": 39.0, "r²SCAN-D4": 30.2, "LC-ωPBE-D3(BJ)": 41.7, "ωB97M-V in C-PCM": 33.2}, {"member": "Si(NHSiH₃)(OH)₂–NHSiH₃", "ωB97M-V": 39.7, "PBE0-D3(BJ)": 40.2, "r²SCAN-D4": 35.0, "LC-ωPBE-D3(BJ)": 40.6, "ωB97M-V in C-PCM": 38.8}, {"member": "Si(NHSiH₃)₂(OH)–NHSiH₃", "ωB97M-V": 44.3, "PBE0-D3(BJ)": 45.9, "r²SCAN-D4": 39.8, "LC-ωPBE-D3(BJ)": 46.1, "ωB97M-V in C-PCM": 44.5}], "agreement": {"margin": 4.0, "all methods": {"on_each_member's_sign": {"agree": 3, "disagree": 0}, "on_each_pair's_order": {"agree": 2, "disagree": 0, "too_close_to_tell": 1}}, "PBE0-D3(BJ) against ωB97M-V": {"on_each_member's_sign": {"agree": 3, "disagree": 0}, "on_each_pair's_order": {"agree": 2, "disagree": 0, "too_close_to_tell": 1}, "mean_difference": 0.667, "mean_absolute_difference_as_percent_of_the_mean_size": 1.8, "mean_absolute_difference_in_changes_between_members_as_percent_of_their_mean_size": null}, "r²SCAN-D4 against ωB97M-V": {"on_each_member's_sign": {"agree": 3, "disagree": 0}, "on_each_pair's_order": {"agree": 2, "disagree": 0, "too_close_to_tell": 1}, "mean_difference": -6.03, "mean_absolute_difference_as_percent_of_the_mean_size": 14.7, "mean_absolute_difference_in_changes_between_members_as_percent_of_their_mean_size": null}, "LC-ωPBE-D3(BJ) against ωB97M-V": {"on_each_member's_sign": {"agree": 3, "disagree": 0}, "on_each_pair's_order": {"agree": 2, "disagree": 0, "too_close_to_tell": 1}, "mean_difference": 1.77, "mean_absolute_difference_as_percent_of_the_mean_size": 4.3, "mean_absolute_difference_in_changes_between_members_as_percent_of_their_mean_size": null}, "ωB97M-V in C-PCM against ωB97M-V": {"on_each_member's_sign": {"agree": 3, "disagree": 0}, "on_each_pair's_order": {"agree": 2, "disagree": 0, "too_close_to_tell": 1}, "mean_difference": -2.2, "mean_absolute_difference_as_percent_of_the_mean_size": 5.7, "mean_absolute_difference_in_changes_between_members_as_percent_of_their_mean_size": null}}}]}